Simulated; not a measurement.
{"formula": "Mg8Ir4B", "space_group": "Fd-3m", "property": "orbital make-up of the electronic states", "method": {"name": "r²SCAN, with Löwdin's projections of the states", "program": "our DFT code", "known_error": "In our tests on 61 crystals, our DFT code and VASP agreed within 0.05 eV on a centre and 1 point on a share nine times in ten, but another choice of orbitals often changes a share by 10 to 60% of itself, and typically moves a centre by 0.1 eV, or by 0.3 for an early metal's d and 0.7 for a metal's p."}, "notes": ["Our DFT code projects the states on free atoms' orbitals, made orthogonal by Löwdin's method, and our own script averages over energy, so counts and shares are approximate.", "A shell's centre is the mean energy of the middle 80% of its filled states, over all its element's atoms, and its marks are the means around their 10% and 90% points. Its count includes its share of the bonds, so a formally empty shell has one too.", "Energies are from the Fermi level, and states are counted down to −12 eV, or −17 for B 2p. A shell may have gaps between its marks, so its centre is a mean and needn't be a level. Weight in a distant band can pull a mark far out, and the centre too.", "Densities of states are of both spins, and are converged to about 5%, except beside narrow peaks and in dips. Those at the Fermi level are averaged over about 0.1 eV, so beside a steep edge they take in its tail.", "These states are calculated without spin–orbit coupling, which would split Ir 5d."], "caution": "Some of these results are doubtful; see the notes after them.", "values": {"filled_shells": {"Ir 5d": {"electrons_per_atom": 8.6, "centre_eV": -2.42, "lower_mark_eV": -4.4, "upper_mark_eV": -1.2}, "B 2p": {"electrons_per_atom": 2.6, "centre_eV": -5.3, "lower_mark_eV": -6.4, "upper_mark_eV": -2.4}}, "states_at_the_fermi_level_per_eV_per_atom": 0.36, "mean_states_per_eV_per_atom_in_ranges_from_the_fermi_level": {"−1.5 to 0 eV": 0.49, "−0.3 to 0 eV": 0.27, "0 to 0.3 eV": 0.32, "0 to 1.5 eV": 0.31}, "shares_at_the_fermi_level_percent": {"Ir 5d": 32, "B 2p": 10, "the rest": 58}, "states_at_the_fermi_level_per_eV_per_atom_of_its_element": {"Ir 5d": 0.38, "B 2p": 0.46}}, "structure": {"origin_choice": 2, "cell": {"a": 12.157}, "sites": [["Mg", "16c", 0, 0, 0], ["Mg", "48f", 0.4195, 0.125, 0.125], ["Ir", "32e", 0.2224, 0.2224, 0.2224], ["B", "8a", 0.125, 0.125, 0.125]], "relaxed_in": "r²SCAN", "starting_structure": "a guess, made by putting other elements into another crystal's structure, and relaxing or resizing it with learned potentials"}, "ground_state": {"method": "r²SCAN", "program": "our DFT code", "energy_above_hull_meV_per_atom": 15, "magnetic_order": "none"}, "notes_on_the_results": {"notes": ["Within 1.5 eV of the Fermi level the density of states, per eV and atom and averaged over about 0.1 eV, is highest (1.59) at the lower end of that range. Within 1.5 eV of the Fermi level it is lowest (0.15) at +0.80 eV.", "The rest of the states lies in shells that aren't named, such as most elements' outer s, or in no orbital, as between the atoms. At the Fermi level it is so large that the named shells are a poor description. Most metals' empty p shells aren't projected on, so their neighbours' counts and shares take in part of that weight."]}, "run_times": {"this_property": ["Our DFT code, r²SCAN single point with density of states (26 atoms, 5×5×5 k-mesh, 10×10×10 k-mesh for the density of states): 49 s on 16 vCPUs (Intel Xeon)."]}}